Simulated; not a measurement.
{"property": "ideal compressive strength", "host": "SiC", "host_structure": "zinc-blende", "load": "compression along [1 1 0]", "series": ["Ideal strengths of zinc-blende SiC", "The ideal strength of zinc-blende crystals in compression along [1 1 0]"], "definition": "The crystal is shortened along [1 1 0], which is z, with its atoms and the other five stresses relaxed. The stress and strain along z count as positive in compression. The x axis is along [0 0 1]. The ideal strength is the first peak of the true stress against the engineering strain, along a path that keeps the cell's periodicity and the symmetry that the load leaves. It is an upper bound for a crystal with no defects, and real ones usually fail far below it.", "method": "r²SCAN, PBEsol and RPBE each relaxed the crystal and followed its own path, in VASP 6.6.1 (a patched build), in a cell of 2 atoms with 13,824 k-points and Gaussian smearing of 0.1 eV. All values are from plane waves to 600 eV and the PAW datasets Si and C_GW_new. Stresses were corrected for the basis's Pulay stress. An optimiser of ours relaxed whatever the load's symmetry leaves free, until what was left should change the stress by about 1% or 0.02 GPa, though a point, even the peak, can be some 6% high where the crystal is about to give way. The highest point was then nudged, within that symmetry, and relaxed again more tightly. A fall of under 2% or 0.03 GPa isn't counted as a peak. The peak is the highest calculated point, so its strain can be off by half a step, and its stress can be about 2% low. HSE06 is a single point at r²SCAN's peak, on 343 k-points. Its stress is the slope of its energy along that path, with r²SCAN's change to the finer mesh added, so it only estimates its own peak. The runs had no spin, and at the highest stress a start from parallel moments found no lower state. r²SCAN's path was tested near its highest stress, and further back if it was unstable there. The test took the phonons by finite displacements (Phonopy), at the 16 wavevectors of a supercell of 32 atoms with 125 k-points, and long waves in every direction from the elastic constants under that stress. It misses instabilities at other wavevectors, and any that has healed by that strain. Wavevectors are in the conventional cell's reciprocal vectors. Gaps are those on the k-mesh. There is no spin–orbit coupling, zero-point motion or temperature.", "known_errors": "Values of this sort haven't been checked against measurements. In a sample of cases, a finer k-mesh with less smearing moved most peaks by under 1%, but several metals' by up to 7%. Where a curve pauses, the mesh can also decide whether that pause counts as the first peak, and so change the value severalfold. Single points in a second code, our DFT code, on the same structures gave most peak stresses within 2%, and all over 1 GPa within 6%. Where PBEsol's peak was estimated in the same way as HSE06's, as a test, it missed that functional's own by 1% at the median, but by over 10% in a few cases.", "peak_stress_GPa": {"r2SCAN": 142.2, "PBEsol": 118.7, "RPBE": 120.3, "HSE06": 147.0}, "agreement": "The methods span 28.3 GPa, or 21% of their mean size.", "strain_at_the_peak_percent": {"r2SCAN": 20.0, "PBEsol": 20.0, "RPBE": 20.0}, "how_the_path_ends": {"r2SCAN, PBEsol and RPBE": "The stress passes through a smooth peak."}, "earlier_instability": "In r²SCAN the path becomes unstable at about 13.7% strain and 97.9 GPa, which is 69% of its highest stress, by a long elastic wave that runs along about (0, 0, 1) in x, y and z and moves the atoms along (0, 1, 0). Beyond that the crystal would leave this path. It may fail there, or turn into a less symmetric form that carries more, which wasn't followed.", "peak_stress_over_modulus_under_this_load_r2SCAN": 0.289, "unstrained_crystal": {"space_group": "F-43m (216)", "conventional_cell_to_which_the_indices_refer": {"r2SCAN": {"a_ang": 4.355}, "PBEsol": {"a_ang": 4.359}, "RPBE": {"a_ang": 4.399}}, "modulus_under_this_load_from_the_elastic_constants_r2SCAN_GPa": 492, "the_same_from_a_parabola_through_the_path's_first_three_points_r2SCAN_GPa": 489, "structure_r2SCAN": {"cell_ang": [[2.177, -1.54, 1.54], [2.177, 1.54, 1.54], [0.0, 0.0, 3.079]], "atoms_ang": ["Si 0.000 0.000 0.000", "C 1.089 0.000 1.540"]}}, "path_r2SCAN": {"columns": ["strain_percent", "stress_GPa", "energy_meV_per_atom", "volume_change_percent", "strain_along_x_percent", "strain_along_y_percent", "the_Si–C_bond_that_stretches_most_ang", "gap_eV"], "rows": ["0.0 | 0.0 | 0.0 | 0.0 | 0.0 | 0.0 | 1.886 | 1.72", "0.8 | 4.01 | 1.0 | -0.6 | 0.3 | -0.1 | 1.885 | 1.64", "2.0 | 10.4 | 6.6 | -1.5 | 0.7 | -0.1 | 1.884 | 1.51", "4.0 | 21.9 | 27.5 | -3.0 | 1.3 | -0.3 | 1.881 | 1.27", "6.0 | 34.7 | 64.4 | -4.5 | 2.0 | -0.4 | 1.878 | 0.99", "8.0 | 48.9 | 119.1 | -6.1 | 2.6 | -0.5 | 1.874 | 0.68", "10.0 | 64.6 | 193.8 | -7.8 | 3.2 | -0.7 | 1.87 | 0.33", "12.0 | 82.0 | 290.8 | -9.4 | 3.8 | -0.8 | 1.865 | 0.0", "14.0 | 100.4 | 411.9 | -11.1 | 4.3 | -0.9 | 1.859 | 0.0", "16.0 | 118.0 | 557.9 | -12.7 | 5.0 | -1.0 | 1.852 | 0.0", "18.0 | 135.2 | 727.9 | -14.2 | 5.4 | -0.6 | 1.846 | 0.0", "20.0 | 142.2 | 916.8 | -14.9 | 5.9 | 0.4 | 1.842 | 0.0", "20.8 | 142.0 | 998.9 | -15.0 | 6.1 | 1.1 | 1.842 | 0.0", "22.0 | 141.6 | 1112.6 | -15.3 | 6.2 | 2.2 | 1.843 | 0.0", "24.0 | 121.8 | 1299.2 | -14.3 | 6.8 | 5.6 | 1.854 | 0.0"]}, "tests_of_stability_r2SCAN": {"columns": ["strain_percent", "lowest_phonon", "stiffness_of_the_softest_long_wave_GPa"], "rows": ["12.0 | 6.75 THz at q = (0.5, 0.5, 0) | 24.4", "14.0 | 5.23 THz at q = (0.5, 0.5, 0) | -4.0", "16.0 | 3.12 THz at q = (0.5, 0.5, 0) | -33.0", "18.0 | 4.34i THz at q = (0.5, 0.5, 0) | -54.9", "20.0 | 7.31i THz at q = (0.5, 0.5, 0) | -65.1"]}, "path_PBEsol_strain_percent_and_stress_GPa": "0.0 -0.03; 0.8 3.7; 2.0 9.6; 4.0 20.3; 6.0 32.1; 8.0 45.2; 10.0 59.4; 12.0 74.4; 14.0 89.3; 16.0 104.0; 18.0 115.2; 20.0 118.7; 22.0 115.1", "path_RPBE_strain_percent_and_stress_GPa": "0.0 0.0; 0.8 3.61; 2.0 9.36; 4.0 19.7; 6.0 31.2; 8.0 43.9; 10.0 57.9; 12.0 73.0; 14.0 88.1; 16.0 103.3; 18.0 114.3; 19.0 118.7; 20.0 120.3; 22.0 118.7; 24.0 106.1", "at_the_highest_stress_r2SCAN": {"space_group": "Imm2 (44)", "stresses_xx_yy_zz_yz_xz_xy_GPa_tension_positive": [0.0, 0.01, -142.2, 0.0, 0.0, 0.0], "bonds_in_the_cell_with_their_lengths_unstrained_and_here_ang": ["2 Si–C: 1.89 to 1.84", "2 Si–C: 1.89 to 1.79"], "structure": {"cell_ang": [[2.307, -1.546, 1.232], [2.307, 1.546, 1.232], [0.0, 0.0, 2.464]], "atoms_ang": ["Si -0.076 0.000 0.000", "C 1.229 0.000 1.232"]}}, "gaps_there_on_HSE06's_mesh_eV": {"HSE06": 0.0, "r2SCAN": 0.0}, "run_times": ["r²SCAN relaxation of the crystal, in VASP (2 atoms): 84 s on 16 vCPUs (Intel Xeon).", "r²SCAN relaxations along the path, in VASP, 2 runs (2 atoms): 43 to 1,234 s each on 16 vCPUs (AMD EPYC, Intel Xeon).", "r²SCAN single point at the peak, and a trial of moments, in VASP (2 atoms): 229 s on 16 vCPUs (AMD EPYC).", "HSE06 single point at the peak, in VASP (2 atoms): 72 s on 32 vCPUs (AMD EPYC).", "r²SCAN single point at the peak, in VASP (2 atoms): 9 s on 16 vCPUs (Intel Xeon).", "r²SCAN phonons and stiffness of the unstrained crystal, in VASP (32 atoms): 985 s on 32 vCPUs (AMD EPYC).", "r²SCAN phonons and stiffness of the strained crystal, in VASP, 5 runs (32 atoms): 956 to 1,425 s each on 32 vCPUs (AMD EPYC, Intel Xeon).", "PBEsol relaxation of the crystal, in VASP (2 atoms): 13 s on 16 vCPUs (AMD EPYC).", "PBEsol relaxations along the path, in VASP (2 atoms): 348 s on 16 vCPUs (AMD EPYC).", "RPBE relaxation of the crystal, in VASP (2 atoms): 18 s on 16 vCPUs (AMD EPYC).", "RPBE relaxations along the path, in VASP (2 atoms): 356 s on 16 vCPUs (AMD EPYC)."]}